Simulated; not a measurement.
{"reaction": "GeCl4 + SiF4 → GeCl3F + SiClF3", "what": "Exchange of ligands in the gas: Cl on Ge changes places with F on the Si of SiF4.", "about": "One reaction of two uncharged molecules in the gas. The first is a precursor for atomic layer or chemical vapour deposition, a fragment of one or the product of its earlier exchanges, and the other a co-reactant, etchant, by-product or radical that it may meet. Such reactions run where doses overlap, and are only analogues of those on a surface. The reaction was listed by rule, so the same pair may react faster in another way, and its molecules may never have been made. Each is taken as a monomer, though some, such as BH3 and many of Al's, dimerise. Formulas show which atoms are joined, and no multiple bonds.", "method": {"program": "PySCF 2.15.1, in Gaussian basis sets with density fitting. Elements beyond Kr have scalar-relativistic core potentials, and lighter ones no relativity.", "search": "The learned potential OrbMol-v2 searched each molecule's shapes, conformers and spins. It sought the path from random guesses with the bonds half made, and by drawing the free molecules together, and followed each saddle down on both sides. Isomers of one complex are taken to interconvert freely.", "structures": "The lowest few forms of each molecule and the lowest path's saddles were relaxed in ωB97X-D3(BJ), in def2-TZVP with def2-SVP on C and H. So were that path's intermediates, and the reactants' complex and the deepest one where the potential binds them by over 34 kJ/mol, in one whole spin. That functional also gave the harmonic vibrations (by finite differences), the dipoles, the Mayer bond orders and the Hirshfeld charges, whose free atoms are spherical, spin-restricted Hartree–Fock ones.", "energies": "Single points on those structures in def2-TZVPD, with no counterpoise correction. ωB97M-V is the main method, and each molecule has the spin that is lowest in it. Open shells are unrestricted, and so is a singlet saddle, pair's complex or molecule with a partly filled d shell, where ωB97X-D3(BJ) finds that lower. Those states were tested for stability only in that functional, from which the others start. The d⁰ molecules of Cr, Ru and Os were tested too, unless a doubt says otherwise, but are taken as open shells only where all four functionals prefer that by 8 kJ/mol or more, since exact exchange favours it. Other singlet molecules are restricted and untested. r²SCAN has no exact exchange, and usually puts barriers too low. Spin–orbit coupling is left out, but for the levels of free O, OH and halogen atoms, which are from separate first-order PBE0 runs in our DFT code.", "CCSD(T)": "On restricted Hartree–Fock orbitals with a frozen core, in def2-TZVPP, plus MP2's change on going to def2-QZVPP. It isn't extrapolated to a complete basis. Transition metals' outer s and p shells, and the d shells of Ga to Br and In to I, are correlated in these valence bases with no counterpoise correction, which overbinds their saddles and complexes (by up to 26 kJ/mol, or 39%, in a few tests in MP2).", "thermal_terms": "Ideal gases at 1 bar, of rigid rotors with unscaled harmonic vibrations, each in one conformer. The entropy of modes under about 100 cm⁻¹ is damped by Grimme's formula. All the methods share these terms.", "rates": "Transition-state theory from the free reactants over each saddle, with Eckart's tunnelling. That is in series with their meeting, as hard spheres 5 Å across, and with the products' parting, by detailed balance with such a meeting (or for a single product, with its falling apart at kT/h). They're forward rates, in the limit of high pressure, with any complex in a steady state. An error of 10 kJ/mol changes one eightfold at 300 °C. The shared entropies' error can be tenfold too, and isn't in the spread."}, "known_errors": ["Against measurements on small molecules, ωB97M-V missed three of our five marks. Its reaction enthalpies are off by 7 kJ/mol on average (8%) in 27 cases with no transition metal, which passed, and by 20 (24%) in 14 with one, which missed. Its 16 rates of abstraction are off threefold on average, which passed. Its 12 other rates are off twentyfold, and their changes between like cases by 106%, which missed. The worst are its only two of transition metals: Ti(NMe2)4 with NH3 is ten million times too slow, for no known reason, and Fe(CO)4 with H2, which changes spin, 20,000 times too fast. Its 20 activation energies are off by 7 kJ/mol (42%), which missed. In that order CCSD(T), which lacks that Ti case, is off by 6%, 16%, elevenfold, eightfold and 21%. Four more cases have no calculated rate. Nearly all the rates are of silanes and germanes, and none is of Mo, W, Ru, Rh or Ir, nor of an exchange between centres, a silylation, an addition to an oxo or a transfer of O.", "In 47 random cases with a rate, most of them small, a separate search from other random starts gave one over ten times higher in 1 (2%), by 300,000 times, and over ten times lower in 2.", "DFT refines only the potential's lowest saddle for a stage, unless that fails. "], "molecules": {"GeCl4": {"spin": "singlet", "reacting_bonds": ["Ge–Cl 2.11 Å, order 1.12"], "charges_e": ["Ge +0.42"], "dipole_D": 0.0, "symmetry_number": 12}, "SiF4": {"spin": "singlet", "reacting_bonds": ["Si–F 1.57 Å, order 1.20"], "charges_e": ["Si +0.69"], "dipole_D": 0.0, "symmetry_number": 12}, "GeCl3F": {"spin": "singlet", "reacting_bonds": ["Ge–F 1.71 Å, order 1.02"], "charges_e": ["Ge +0.49"], "dipole_D": 0.91, "symmetry_number": 3}, "SiClF3": {"spin": "singlet", "reacting_bonds": ["Si–Cl 2.00 Å, order 1.28"], "charges_e": ["Si +0.59"], "dipole_D": 0.63, "symmetry_number": 3}}, "reaction_enthalpy_at_298_K_kJ_mol": {"ωB97M-V": 57.4, "PW6B95-D3(BJ)": 59.9, "PBE0-D3(BJ)": 59.3, "r²SCAN-D4": 56.5, "CCSD(T)": 63.8, "range": "7.3 kJ/mol, 12% of their mean size", "signs": "agree"}, "of_which_zero_point_kJ_mol": -0.9, "reaction_entropy_at_298_K_J_mol_K": 24.6, "ωB97M-V_reaction_free_energy_at_1_bar_kJ_mol": {"100 °C": 48.2, "200 °C": 45.6, "300 °C": 42.9, "400 °C": 40.3}, "paths": [{"whole_spin": "singlet", "tries": 192, "path": "The lowest found. A lower one may exist.", "stages": [{"saddle_between": "the reactants' complex and the products' complex, by descents in DFT", "imaginary_mode_cm-1": "102i", "enthalpy_over_the_free_reactants_at_298_K_kJ_mol": {"ωB97M-V": 162.8, "PW6B95-D3(BJ)": 161.4, "PBE0-D3(BJ)": 165.0, "r²SCAN-D4": 158.0, "CCSD(T)": 185.6, "range": "27.6 kJ/mol, 17% of their mean size", "signs": "agree"}, "of_which_zero_point_kJ_mol": 1.5, "entropy_at_298_K_J_mol_K": -152.7, "parting": ["Ge–Cl 2.43 Å, order 0.51", "Si–F 1.87 Å, order 0.59"], "forming": ["Ge–F 1.93 Å, order 0.49", "Si–Cl 2.16 Å, order 0.85"], "charge_on_the_first_reactants_atoms_e": 0.18, "structure_Å": "Cl 0.00 0.00 0.00; Ge 1.49 0.63 -1.40; Cl 2.56 -1.17 -1.64; Cl 1.70 2.63 -0.02; Cl 0.47 1.34 -3.10; F 3.13 1.56 -1.83; Si 3.43 3.28 -1.15; F 4.85 2.74 -0.74; F 3.19 3.80 -2.62; F 3.43 4.67 -0.36"}]}], "rates": {"°C": [100, 200, 300, 400], "log10_rate_constant_cm3_per_molecule_and_s": {"ωB97M-V": [-37.3, -32.3, -29.1, -26.8], "PW6B95-D3(BJ)": [-37.1, -32.2, -29.0, -26.7], "PBE0-D3(BJ)": [-37.6, -32.6, -29.3, -27.0], "r²SCAN-D4": [-36.6, -31.8, -28.7, -26.4], "CCSD(T)": [-40.5, -34.9, -31.2, -28.6], "range": [3.9, 3.1, 2.5, 2.2]}, "ωB97M-V_log10_chance_per_collision": [-27.7, -22.8, -19.6, -17.4], "ωB97M-V_limited_at_300_°C_by": "a saddle", "ωB97M-V_tunnelling_factor_at_the_highest_saddle": [1.0, 1.0, 1.0, 1.0]}, "run_times": ["search over shapes, conformers and spins, with the learned potential OrbMol-v2, 4 runs (5 atoms): 14 to 21 s each on 4 vCPUs (AMD EPYC).", "ωB97X-D3(BJ) relaxations and vibrations, and single points in four functionals, in PySCF, 4 runs (5 atoms): 58 to 176 s each on 8 vCPUs (AMD EPYC).", "search for a reaction's path, with the learned potential OrbMol-v2, 2 runs (10 atoms): 186 to 440 s each on 16 vCPUs (AMD EPYC).", "ωB97X-D3(BJ) saddle search and vibrations, and single points in four functionals, in PySCF (10 atoms): 3,628 s on 16 vCPUs (AMD EPYC).", "CCSD(T) in a triple-zeta basis, and MP2 in that and a quadruple-zeta one, in PySCF (10 atoms): 3,176 s on 32 vCPUs (AMD EPYC).", "CCSD(T) in a triple-zeta basis, and MP2 in that and a quadruple-zeta one, in PySCF, 4 runs (5 atoms): 86 to 395 s each on 8 vCPUs (AMD EPYC)."]}